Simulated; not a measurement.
{"material": "P-3m1 Sb₂Te(0001) on R-3m YOF(0001)", "family": "metals on semiconductors and insulators", "design": {"substrate": "YOF", "film": "Sb2Te", "fit": 1}, "method": "One abrupt interface between two stoichiometric slabs in vacuum, at 0 K, with the film strained to the substrate. Indices are on the axes of each space group's standard setting. Each crystal was relaxed beforehand in r²SCAN+rVV10 in VASP. The learned potential PET-MAD ranked its faces and endings, and with D3 chose the arrangement, and but for magnetic metals and some other magnets set the film's thinning and inner displacements and each slab's far face, which DFT holds as they are. r²SCAN+rVV10 in our DFT code (PAW, 480 eV, dipole correction) relaxed up to 6 Å on each side of the interface, and the same atoms of each slab alone, for up to three pairs of endings. The values are those of the pair with the highest work of separation less the cost of its two cuts, which is the potential's less what the bare slabs gain in DFT. Band edges are those of the unstrained bulk crystals in HSE06, plus any spin–orbit shift from r²SCAN in VASP, lined up by the atoms' potentials in each slab's middle, and followed to the interface along any field there.", "check_against_measurements": {"summary": "The barriers were compared with published measurements on 249 pairs, whatever face was measured and with a pair's two barriers related by its measured gap, and were 0.45 eV off for electrons and 0.53 for holes (root mean square), with the largest misses on wide gaps. Their differences between two substrates under one metal beat predicting none, though for electrons only narrowly without the gaps of over 5 eV, but those between two metals on one substrate didn't: they were 0.44 eV off against 0.38, though 70% of those measured at 0.2 eV or more had the right sign. The works were compared with those of 62 pairs, mostly from liquid drops on ceramics or glass and then raised by 28% (the median by which the solid metals' calculated surface energies exceed their liquids' measured surface tensions), and were 0.76 J/m² too high on average, most of all on nitrides, SiC and diamond, and their differences were worse than predicting none (1.04 against 0.54 J/m²). The dipole is unchecked. Where two metals' barriers were calculated to differ by 0.65 eV or more, the measured difference was typically a third of that, so a ranking of metals is the calculation's, and may not hold in real contacts. The 25 electron barriers that were calculated at 0.6 eV or less, with 1.5 eV or more for holes, were 0.5 eV too low on average. About a fifth of the library was added after this comparison: most of its magnets, ordered alloys and semimetals, every crystal of over 24 atoms, and those with Pr, Nd or a noble gas. Eleven electron barriers with those metals, seven of them Cr's, were then 0.77 eV off, or 0.43 without Cr on BN, which was 2.2 eV too low. Three more were stopped unfinished.", "properties": {"electron barrier": {"bar": "missed, with an error in a change of substrate of 0.63 eV, against a bar of 0.40 and 1.31 for predicting no change", "least_change_taken_as_resolved": "0.65 eV"}, "hole barrier": {"bar": "missed, with an error in a change of substrate of 0.80 eV, against a bar of 0.40 and 1.71 for predicting no change", "least_change_taken_as_resolved": "0.8 eV"}}, "failed": {"a barrier's change between two metals on one substrate": "an error of 0.44 eV, against a bar of 0.40 and 0.38 for predicting no change", "work of separation": "an error in a change of 1.04 J/m², against a bar of 0.45 and 0.54 for predicting no change"}}, "known_limit": "Against measurements of liquid metals on crystals with a gap, this method's works of separation did worse than predicting no change. They are those of ideal, clean faces, and can be many times the measured ones, above all on diamond, SiC and nitrides. Our DFT code often warns that a k-mesh, which is shifted off Γ, lacks the crystal's symmetry. For 107 bulk crystals with that warning, the HSE06 gaps were within 0.1 eV of VASP's. Its effect on the slabs is untested.", "warnings": ["Nothing tests how far the two crystals would react in time, or whether this interface could be grown. Other faces, endings or oxygen contents can give very different values."], "caution": "Some of these results are doubtful; see the notes after them.", "substrate": {"formula": "YOF", "space_group": "R-3m", "lattice_lengths_A": [3.786, 3.786, 18.832], "face": "(0001)", "cells_in_the_ending": 1, "outer_planes_before_relaxing": "F, Y at 1.0 Å, O at 1.6 Å", "on_the_relaxed_bare_face": "each element's outermost atom lies at a depth of 0.0 Å for F, 1.1 Å for Y and 1.6 Å for O", "hse06_gap_eV": 6.66, "r2scan_rvv10_gap_without_spin_orbit_coupling_eV": 5.47, "spin_orbit_coupling_included": true, "bare_ionisation_energy_eV": 7.53, "bare_electron_affinity_eV": 0.87}, "film": {"formula": "Sb2Te", "space_group": "P-3m1", "lattice_lengths_A": [4.316, 4.316, 17.768], "face": "(0001)", "cells_in_the_ending": 1, "outer_planes_before_relaxing": "Sb, Sb at 1.5 Å", "on_the_relaxed_bare_face": "each element's outermost atom lies at a depth of 0.0 Å for Sb and 7.8 Å for Te", "note": "The lattice lengths are the unstrained crystal's, and the bare levels the strained film's.", "bare_work_function_eV": 4.49}, "fit": "3 cells of Sb₂Te(0001) on 4 of YOF(0001), with [01-10] along [1-210], in 49.7 Å² and 99 atoms; the film is strained by +1.3% and +1.3% in the plane and −1.7% along its normal", "values": {"electron_barrier_eV": 3.46, "hole_barrier_eV": 3.19, "work_of_separation_J_per_m2": 0.24, "shortest_distance_across_A": 3.17, "interface_dipole_eV": 0.15}, "standard_errors": {"electron_barrier_eV": 0.16, "hole_barrier_eV": 0.16, "interface_dipole_eV": 0.11, "shortest_distance_across_A": 0.02}, "definitions": {"electron_barrier_eV": "The substrate's conduction edge less the Fermi level.", "hole_barrier_eV": "The Fermi level less the substrate's valence edge.", "work_of_separation_J_per_m2": "The energy to part the interface into two relaxed slabs, with the film still strained.", "shortest_distance_across_A": "The shortest distance between an atom of the substrate and one of the film.", "interface_dipole_eV": "How far joining raises the film's levels against the substrate's, from where a common vacuum level puts them.", "standard_errors": "Rough allowances for tied endings, a field in a slab, charge in r²SCAN's bands or a semimetal's gap on the k-mesh. They aren't statistical, and leave out the method's own error."}, "search": ["the learned potential PET-MAD, with D3's dispersion, relaxed 32 placings of 2 pairs of endings, and has a work of separation of 0.32 J/m² for this one", "YOF ends, before relaxing and in one cell of its face, in F, Y at 1.0 Å, O at 1.6 Å", "Sb₂Te ends, before relaxing and in one cell of its face, in Sb, Sb at 1.5 Å"], "other_endings": ["in the same DFT with Sb₂Te ending in Te, Sb at 1.7 Å, which ranks 0.00 J/m² behind: electron barrier 3.78 eV, hole barrier 2.88 eV, dipole −0.06 eV and work of separation 0.23 J/m², with a bare work function of 4.59 eV for Sb₂Te and Te–F nearest across (its joined cell's furthest atom, of Te, moved 0.06 Å)", "another pair of endings ties with the first, in this ranking or in the potential's alone, so its values could have come first"], "bonding": "shortest distance across 3.17 Å (Sb–F, the film's atom first); contacts within 1.17 times their covalent radii and 0.7 Å of both atoms' shortest: none", "structure": {"cell_A": [[7.572, 0.0, 0.0], [-3.786, 6.558, 0.0], [0.0, 0.0, 50.4]], "symbols": "F Y O O Y F F Y O O Y F F Y O O Y F F Y O O Y F F Y O O Y F F Y O O Y F F Y O O Y F F Y O O Y F F Y O O Y F F Y O O Y F F Y O O Y F F Y O O Y F Te Sb Te Sb Te Sb Sb Sb Sb Te Sb Te Sb Te Sb Sb Sb Sb Te Sb Te Sb Te Sb Sb Sb Sb", "substrate_atoms": 72, "positions_from_the_learned_potential_A": [[1.9, 1.1, 7.6], [0.0, 2.19, 8.66], [0.0, 0.0, 9.23], [0.0, 2.19, 10.92], [5.68, 3.28, 11.48], [1.89, 1.09, 12.54], [1.89, 3.28, 13.89], [1.89, 1.09, 14.94], [0.0, 2.19, 15.5], [1.89, 1.09, 17.21], [0.0, 2.19, 17.77], [0.0, 0.0, 18.81], [0.0, 2.19, 20.21], [5.68, 3.28, 21.24], [1.9, 1.09, 21.81], [1.89, 3.28, 23.52], [1.9, 1.09, 24.06], [-0.04, 2.22, 25.15], [0.0, 4.38, 7.6], [-1.89, 5.46, 8.66], [-1.89, 3.28, 9.23], [-1.89, 5.47, 10.92], [7.57, 0.0, 11.48], [0.0, 4.37, 12.54], [-0.0, 6.56, 13.89], [0.0, 4.37, 14.94], [-1.89, 5.46, 15.5], [-0.0, 4.37, 17.21], [-1.89, 5.46, 17.77], [-1.89, 3.28, 18.81], [-1.89, 5.47, 20.21], [0.0, 0.0, 21.24], [-0.0, 4.37, 21.81], [0.0, 6.55, 23.5], [-0.01, 4.37, 24.06], [-1.89, 5.47, 25.15], [5.68, 1.1, 7.6], [3.79, 2.19, 8.66], [3.79, 0.0, 9.23], [3.79, 2.19, 10.92], [1.89, 3.28, 11.48], [5.68, 1.09, 12.54], [5.68, 3.28, 13.89], [5.68, 1.09, 14.94], [3.79, 2.19, 15.5], [5.68, 1.09, 17.21], [3.79, 2.19, 17.77], [3.79, 0.0, 18.81], [3.79, 2.19, 20.21], [1.89, 3.28, 21.24], [5.68, 1.09, 21.81], [5.67, 3.28, 23.5], [5.68, 1.09, 24.05], [3.78, 2.14, 25.15], [3.79, 4.38, 7.6], [1.89, 5.46, 8.66], [1.89, 3.28, 9.23], [1.89, 5.47, 10.92], [3.79, 0.0, 11.48], [3.79, 4.37, 12.54], [3.79, 6.56, 13.89], [3.79, 4.37, 14.94], [1.89, 5.46, 15.5], [3.79, 4.37, 17.21], [1.89, 5.46, 17.77], [1.89, 3.28, 18.81], [1.89, 5.47, 20.21], [0.0, 6.56, 21.24], [3.78, 4.38, 21.81], [0.01, 0.01, 23.5], [3.79, 4.38, 24.06], [1.94, 5.48, 25.15], [3.19, 5.53, 42.8], [5.71, 1.16, 41.15], [0.66, 1.16, 39.22], [3.19, 5.53, 37.32], [5.71, 1.16, 35.66], [0.66, 1.15, 33.17], [3.18, 5.53, 31.69], [5.72, 1.15, 29.34], [0.72, 1.11, 27.93], [3.19, 1.15, 42.8], [1.93, 3.35, 41.15], [4.45, 3.34, 39.22], [3.19, 1.16, 37.32], [1.93, 3.34, 35.66], [4.45, 3.34, 33.17], [3.19, 1.15, 31.68], [1.93, 3.34, 29.4], [4.46, 3.41, 27.93], [-0.6, 3.34, 42.8], [-1.86, 5.53, 41.15], [0.66, 5.53, 39.22], [-0.6, 3.34, 37.32], [-1.86, 5.53, 35.66], [0.66, 5.53, 33.17], [-0.6, 3.34, 31.68], [-1.86, 5.52, 29.48], [0.6, 5.5, 27.93]], "relaxed_positions_A": [[1.9, 1.1, 7.6], [0.0, 2.19, 8.66], [0.0, 0.0, 9.23], [0.0, 2.19, 10.92], [5.68, 3.28, 11.48], [1.89, 1.09, 12.54], [1.89, 3.28, 13.89], [1.89, 1.09, 14.94], [0.0, 2.19, 15.5], [1.89, 1.09, 17.21], [0.0, 2.19, 17.77], [0.0, 0.0, 18.81], [0.0, 2.19, 20.18], [5.68, 3.28, 21.22], [1.9, 1.09, 21.79], [1.89, 3.28, 23.48], [1.9, 1.09, 24.04], [-0.04, 2.22, 25.08], [0.0, 4.38, 7.6], [-1.89, 5.46, 8.66], [-1.89, 3.28, 9.23], [-1.89, 5.47, 10.92], [7.57, 0.0, 11.48], [0.0, 4.37, 12.54], [0.0, 6.56, 13.89], [0.0, 4.37, 14.94], [-1.89, 5.46, 15.5], [0.0, 4.37, 17.21], [-1.89, 5.46, 17.77], [-1.89, 3.28, 18.81], [-1.89, 5.47, 20.18], [0.0, 0.0, 21.22], [-0.0, 4.37, 21.79], [0.0, 6.55, 23.47], [-0.01, 4.37, 24.04], [-1.89, 5.47, 25.1], [5.68, 1.1, 7.6], [3.79, 2.19, 8.66], [3.79, 0.0, 9.23], [3.79, 2.19, 10.92], [1.89, 3.28, 11.48], [5.68, 1.09, 12.54], [5.68, 3.28, 13.89], [5.68, 1.09, 14.94], [3.79, 2.19, 15.5], [5.68, 1.09, 17.21], [3.79, 2.19, 17.77], [3.79, 0.0, 18.81], [3.79, 2.19, 20.18], [1.89, 3.28, 21.23], [5.68, 1.09, 21.78], [5.67, 3.28, 23.47], [5.68, 1.09, 24.02], [3.78, 2.14, 25.09], [3.79, 4.38, 7.6], [1.89, 5.46, 8.66], [1.89, 3.28, 9.23], [1.89, 5.47, 10.92], [3.79, 0.0, 11.48], [3.79, 4.37, 12.54], [3.79, 6.56, 13.89], [3.79, 4.37, 14.94], [1.89, 5.46, 15.5], [3.79, 4.37, 17.21], [1.89, 5.46, 17.77], [1.89, 3.28, 18.81], [1.89, 5.47, 20.18], [0.0, 6.56, 21.22], [3.78, 4.38, 21.79], [0.01, 0.01, 23.47], [3.79, 4.38, 24.04], [1.94, 5.48, 25.08], [3.19, 5.52, 42.89], [5.71, 1.16, 41.24], [0.66, 1.15, 39.3], [3.19, 5.52, 37.41], [5.71, 1.15, 35.75], [0.66, 1.15, 33.26], [3.18, 5.52, 31.76], [5.71, 1.15, 29.39], [0.71, 1.1, 27.95], [3.19, 1.15, 42.89], [1.93, 3.34, 41.24], [4.45, 3.34, 39.3], [3.19, 1.15, 37.41], [1.93, 3.34, 35.75], [4.45, 3.33, 33.26], [3.19, 1.15, 31.76], [1.93, 3.33, 29.43], [4.47, 3.4, 27.95], [-0.6, 3.33, 42.89], [-1.86, 5.53, 41.24], [0.66, 5.52, 39.3], [-0.6, 3.34, 37.41], [-1.86, 5.52, 35.75], [0.66, 5.52, 33.26], [-0.6, 3.33, 31.76], [-1.86, 5.52, 29.53], [0.59, 5.5, 27.96]], "largest_force_eV_per_A": 0.051}, "notes_on_the_results": {"warnings": ["Sb₂Te has few states at its Fermi level, which its faces, strain or doping can therefore move, and it's calculated without spin–orbit coupling."]}, "run_times": ["structure search with the learned potential PET-MAD and D3 (99 atoms): 133 s on 16 vCPUs (Intel Xeon).", "r²SCAN+rVV10 potentials and edges of a bulk crystal in our DFT code (6 atoms): 11 s on 16 vCPUs (AMD EPYC).", "HSE06 band edges of a bulk crystal in our DFT code (6 atoms): 9 s on 16 vCPUs (AMD EPYC).", "r²SCAN+rVV10 relaxation of a slab in our DFT code, 5 runs (27 to 99 atoms): 42 to 694 s each on 16 vCPUs (AMD EPYC).", "r²SCAN+rVV10 single point of a slab in our DFT code, 3 runs (72 to 99 atoms): 90 to 596 s each on 60 vCPUs (AMD EPYC, Intel Xeon).", "r²SCAN+rVV10 single point of a slab in our DFT code, 2 runs (27 atoms): 63 to 74 s each on 16 vCPUs (AMD EPYC)."]}